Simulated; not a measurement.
{"material": "Cmce Ba₂PdF₆(100) on Fm-3m PbS(100)", "family": "junctions of semiconductors and insulators", "design": {"substrate": "PbS", "film": "Ba2PdF6", "fit": 1}, "method": "One abrupt interface between two stoichiometric slabs in vacuum, at 0 K, with the film strained to the substrate. Indices are on the axes of each space group's standard setting. Each crystal was relaxed beforehand in r²SCAN+rVV10 in VASP. The learned potential PET-MAD ranked its faces and endings, and with D3 chose the arrangement, and but for magnetic metals and some other magnets set the film's thinning and inner displacements and each slab's far face, which DFT holds as they are. r²SCAN+rVV10 in our DFT code (PAW, 480 eV, dipole correction) relaxed up to 6 Å on each side of the interface, and the same atoms of each slab alone, for up to three pairs of endings. The values are those of the pair with the highest work of separation less the cost of its two cuts, which is the potential's less what the bare slabs gain in DFT. Band edges are those of the unstrained bulk crystals in HSE06, plus any spin–orbit shift, lined up by the atoms' potentials in each slab's middle, and followed to the interface along any field there. The spin–orbit shifts of PbS are HSE06's own, on that build. They're how far the whole zone's edges move, against the mean potential, when the coupling is turned on. The spin–orbit shifts of Ba₂PdF₆ are from r²SCAN in VASP.", "check_against_measurements": {"summary": "The valence offsets were compared with published measurements on 103 pairs, whatever face was measured, and the conduction offsets on 40, many of them derived from measured gaps. They were 0.91 and 0.93 eV off (root mean square). Half of the valence offsets were within 0.38 eV, but 19 missed by over 1 eV, and the worst by 3.9 eV. Sorted afterwards, those with a face that is said to be made neutral by a partly filled plane, or with a warning of a field, did no better than predicting no change, and those with a gap of over 6 eV were about 1.2 eV off. The work and the dipole are unchecked. About a fifth of the library was added after this comparison: most of its magnets, ordered alloys and semimetals, every crystal of over 24 atoms, and those with Pr, Nd or a noble gas.", "properties": {"valence offset": {"bar": "missed, with a mean error in a change of 0.92 eV, against a bar of 0.35 and 1.76 for predicting no change", "least_change_taken_as_resolved": "0.95 eV"}, "conduction offset": {"bar": "missed, with a mean error in a change of 0.70 eV, against a bar of 0.35 and 1.42 for predicting no change", "least_change_taken_as_resolved": "0.95 eV"}}}, "known_limit": "Our DFT code often warns that a k-mesh, which is shifted off Γ, lacks the crystal's symmetry. For 107 bulk crystals with that warning, the HSE06 gaps were within 0.1 eV of VASP's. Its effect on the slabs is untested.", "warnings": ["Nothing tests how far the two crystals would react in time, or whether this interface could be grown. Other faces, endings or oxygen contents can give very different values."], "caution": "Some of these results are doubtful; see the notes after them.", "substrate": {"formula": "PbS", "space_group": "Fm-3m", "lattice_lengths_A": [5.944, 5.944, 5.944], "face": "(100)", "cells_in_the_ending": 1, "outer_planes_before_relaxing": "PbS, PbS at 3.0 Å", "on_the_relaxed_bare_face": "each element's outermost atom lies at a depth of 0.0 Å for Pb and 0.0 Å for S", "hse06_gap_eV": 0.3, "r2scan_rvv10_gap_without_spin_orbit_coupling_eV": 0.59, "spin_orbit_coupling_included": true, "bare_ionisation_energy_eV": 4.41, "bare_electron_affinity_eV": 4.1}, "film": {"formula": "Ba2PdF6", "space_group": "Cmce", "lattice_lengths_A": [17.05, 6.141, 6.14], "face": "(100)", "cells_in_the_ending": 1, "outer_planes_before_relaxing": "F₂, Ba₂ at 1.5 Å, F₄ at 2.9 Å (the cut goes through a plane of F₄, and leaves it partly filled, with F₂)", "on_the_relaxed_bare_face": "each element's outermost atom lies at a depth of 0.0 Å for F, 1.1 Å for Ba and 3.9 Å for Pd", "note": "The lattice lengths are the unstrained crystal's, and the bare levels the strained film's.", "hse06_gap_eV": 4.02, "r2scan_rvv10_gap_without_spin_orbit_coupling_eV": 2.19, "spin_orbit_coupling_included": true, "bare_ionisation_energy_eV": 7.3, "bare_electron_affinity_eV": 3.27}, "fit": "1 cell of Ba₂PdF₆(100) on 2 of PbS(100), with [010] along [001], in 35.3 Å² and 86 atoms; the film is strained by −3.2% and −3.2% in the plane and +3.6% along its normal", "values": {"valence_offset_eV": -3.01, "conduction_offset_eV": 0.71, "work_of_separation_J_per_m2": 0.76, "shortest_distance_across_A": 2.45, "interface_dipole_eV": -0.12, "alignment": "straddling (type I), with the lower conduction edge in PbS and the higher valence edge in PbS"}, "standard_errors": {}, "definitions": {"valence_offset_eV": "The film's valence edge less the substrate's.", "conduction_offset_eV": "The film's conduction edge less the substrate's.", "work_of_separation_J_per_m2": "The energy to part the interface into two relaxed slabs, with the film still strained.", "shortest_distance_across_A": "The shortest distance between an atom of the substrate and one of the film.", "interface_dipole_eV": "How far joining raises the film's levels against the substrate's, from where a common vacuum level puts them."}, "search": ["the learned potential PET-MAD, with D3's dispersion, relaxed 32 placings, and has a work of separation of 0.83 J/m² for this one", "PbS ends, before relaxing and in one cell of its face, in PbS, PbS at 3.0 Å", "Ba₂PdF₆ ends, before relaxing and in one cell of its face, in F₂, Ba₂ at 1.5 Å, F₄ at 2.9 Å (the cut goes through a plane of F₄, and leaves it partly filled, with F₂)"], "other_endings": [], "bonding": "shortest distance across 2.45 Å (F–Pb, the film's atom first); contacts within 1.17 times their covalent radii and 0.7 Å of both atoms' shortest: Ba–S 5.7 per nm² at 3.28 Å", "structure": {"cell_A": [[4.203, 4.203, 0.0], [-4.203, 4.203, 0.0], [0.0, 0.0, 64.0]], "symbols": "Pb S Pb S Pb S Pb S Pb S Pb S Pb S Pb S Pb S Pb S Pb S Pb S Pb S Pb S Pb S Pb S F F Ba Ba F F F F Pd Pd F F F F Ba Ba F F F F Ba Ba F F F F Pd Pd F F F F Ba Ba F F F F Ba Ba F F F F Pd Pd F F F F Ba Ba F F", "substrate_atoms": 32, "positions_from_the_learned_potential_A": [[-2.1, 6.31, 7.6], [0.01, 0.01, 7.65], [-4.2, 4.2, 10.42], [-2.1, 6.3, 10.38], [2.1, 2.1, 13.53], [0.0, 0.0, 13.53], [0.0, 0.0, 16.5], [2.1, 2.1, 16.5], [2.1, 2.1, 19.47], [0.0, 0.0, 19.47], [0.0, 0.0, 22.45], [-2.1, 6.3, 22.45], [2.09, 2.11, 25.49], [-4.2, 4.2, 25.39], [-4.18, 4.21, 28.4], [2.07, 2.11, 28.45], [-2.1, 2.1, 7.6], [0.01, 4.21, 7.65], [0.0, 4.2, 10.42], [-2.1, 2.1, 10.38], [-2.1, 2.1, 13.53], [0.0, 4.2, 13.53], [-0.0, 4.2, 16.5], [-2.1, 2.1, 16.5], [2.1, 6.3, 19.47], [-0.0, 4.2, 19.47], [-0.0, 4.2, 22.45], [-2.1, 2.1, 22.45], [2.09, 6.31, 25.49], [0.01, 4.21, 25.37], [-0.0, 4.22, 28.38], [2.07, 6.31, 28.45], [1.77, 4.23, 56.39], [-2.57, 4.23, 56.4], [1.66, 6.33, 55.11], [1.66, 2.12, 55.12], [0.94, 4.23, 53.65], [-0.44, 1.42, 53.69], [-1.82, 4.23, 53.64], [-0.44, 7.04, 53.69], [-0.44, 4.23, 52.24], [3.77, 4.23, 52.27], [-1.8, 4.23, 50.83], [-0.43, 7.07, 50.83], [0.93, 4.23, 50.84], [-0.44, 1.39, 50.84], [1.66, 6.33, 49.43], [1.66, 2.13, 49.43], [-0.43, 2.14, 47.84], [-2.56, 4.22, 47.84], [-0.45, 6.32, 47.84], [1.67, 4.24, 47.84], [-0.44, 4.23, 46.26], [3.76, 4.23, 46.26], [-1.18, 2.13, 44.86], [1.66, 3.49, 44.86], [0.29, 6.33, 44.85], [-2.54, 4.97, 44.85], [1.66, 6.34, 43.43], [1.66, 2.13, 43.43], [0.3, 6.33, 42.0], [-2.53, 4.97, 42.0], [-1.17, 2.13, 42.0], [1.66, 3.5, 42.0], [-0.44, 4.23, 40.59], [3.76, 4.23, 40.59], [1.68, 4.24, 39.01], [-0.45, 6.32, 39.01], [-2.56, 4.22, 39.01], [-0.43, 2.14, 39.01], [1.66, 6.33, 37.43], [1.66, 2.13, 37.42], [0.8, 4.23, 36.08], [-0.45, 1.4, 35.96], [-1.95, 4.23, 35.9], [-0.45, 7.07, 35.97], [-0.49, 4.23, 34.59], [3.71, 4.23, 34.56], [-1.81, 4.22, 33.07], [-0.54, 7.0, 33.15], [1.03, 4.22, 33.31], [-0.54, 1.45, 33.15], [1.54, 6.31, 31.81], [1.54, 2.13, 31.81], [-3.91, 4.22, 30.78], [0.18, 4.22, 30.74]], "relaxed_positions_A": [[-2.1, 6.31, 7.6], [0.01, 0.01, 7.65], [-4.2, 4.2, 10.42], [-2.1, 6.3, 10.38], [2.1, 2.1, 13.53], [0.0, 0.0, 13.53], [0.0, 0.0, 16.5], [2.1, 2.1, 16.5], [2.1, 2.1, 19.47], [0.0, 0.0, 19.47], [0.0, 0.0, 22.45], [-2.1, 6.3, 22.45], [2.1, 2.11, 25.44], [-4.19, 4.21, 25.41], [-4.19, 4.22, 28.36], [2.11, 2.13, 28.49], [-2.1, 2.1, 7.6], [0.01, 4.21, 7.65], [0.0, 4.2, 10.42], [-2.1, 2.1, 10.38], [-2.1, 2.1, 13.53], [0.0, 4.2, 13.53], [0.0, 4.2, 16.5], [-2.1, 2.1, 16.5], [2.1, 6.3, 19.47], [0.0, 4.2, 19.47], [0.0, 4.2, 22.45], [-2.1, 2.1, 22.45], [2.1, 6.31, 25.44], [0.0, 4.21, 25.39], [-0.02, 4.21, 28.35], [2.11, 6.3, 28.49], [1.78, 4.22, 56.33], [-2.56, 4.22, 56.34], [1.67, 6.33, 55.05], [1.67, 2.12, 55.05], [0.94, 4.22, 53.58], [-0.43, 1.41, 53.63], [-1.82, 4.22, 53.58], [-0.43, 7.04, 53.63], [-0.43, 4.23, 52.18], [3.77, 4.23, 52.2], [-1.79, 4.23, 50.77], [-0.43, 7.07, 50.77], [0.93, 4.23, 50.77], [-0.43, 1.39, 50.77], [1.67, 6.33, 49.36], [1.67, 2.12, 49.36], [-0.42, 2.14, 47.78], [-2.55, 4.21, 47.78], [-0.45, 6.31, 47.78], [1.68, 4.24, 47.78], [-0.43, 4.23, 46.2], [3.77, 4.23, 46.2], [-1.17, 2.12, 44.79], [1.67, 3.49, 44.79], [0.3, 6.33, 44.79], [-2.53, 4.96, 44.79], [1.67, 6.33, 43.37], [1.67, 2.12, 43.36], [0.31, 6.33, 41.93], [-2.53, 4.97, 41.93], [-1.17, 2.13, 41.94], [1.67, 3.49, 41.94], [-0.43, 4.23, 40.53], [3.77, 4.23, 40.53], [1.68, 4.24, 38.95], [-0.45, 6.31, 38.95], [-2.55, 4.21, 38.95], [-0.42, 2.14, 38.95], [1.67, 6.33, 37.36], [1.67, 2.12, 37.36], [0.74, 4.23, 36.09], [-0.45, 1.39, 35.94], [-1.98, 4.23, 35.86], [-0.45, 7.06, 35.94], [-0.5, 4.22, 34.56], [3.71, 4.23, 34.52], [-1.8, 4.22, 33.05], [-0.55, 6.99, 33.14], [1.05, 4.22, 33.33], [-0.55, 1.46, 33.14], [1.54, 6.31, 31.72], [1.54, 2.13, 31.72], [-3.94, 4.22, 30.82], [0.14, 4.22, 30.79]], "largest_force_eV_per_A": 0.01}, "notes_on_the_results": {"warnings": ["Spin–orbit coupling may close or invert PbS's gap, so its edges may be out by a few tenths of an eV.", "Ba₂PdF₆'s bare levels, and so the dipole, are those of its partly filled plane, and may be far from a real surface's. So may the line-up, where the crystals hardly bond.", "The joined cell has rearranged, moving an atom of F in Ba₂PdF₆ by 1.7 Å, and another search could end elsewhere.", "The comparison with measurements had no search of the whole zone, and took every spin–orbit shift from r²SCAN, so it doesn't test how the edges of PbS are found here."]}, "run_times": ["structure search with the learned potential PET-MAD and D3 (86 atoms): 129 s on 16 vCPUs (AMD EPYC).", "r²SCAN+rVV10 potentials and edges of a bulk crystal in our DFT code, 2 runs (2 to 18 atoms): 5 to 8 s each on 16 vCPUs (AMD EPYC).", "HSE06 band edges of a bulk crystal in our DFT code, 2 runs (2 to 18 atoms): 8 to 13 s each on 16 vCPUs (AMD EPYC).", "r²SCAN+rVV10 relaxation of a slab in our DFT code, 3 runs (32 to 86 atoms): 20 to 569 s each on 16 vCPUs (AMD EPYC, Intel Xeon).", "r²SCAN+rVV10 single point of a slab in our DFT code, 3 runs (32 to 86 atoms): 20 to 132 s each on 16 vCPUs (AMD EPYC, Intel Xeon).", "HSE06 band edges of PbS, at listed points and over the zone, in our DFT code (2 atoms): 9 s on 16 vCPUs (AMD EPYC).", "HSE06 band edges of PbS over the zone, without and with spin–orbit coupling, each started from r²SCAN, in our DFT code (2 atoms): 54 s on 16 vCPUs (Intel Xeon).", "HSE06 band edges of Ba₂PdF₆, at listed points and over the zone, in our DFT code (18 atoms): 20 s on 16 vCPUs (AMD EPYC)."]}